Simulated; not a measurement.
{"series": "Local modes of O_Si in silicon, by charge", "what_changes": "the charge", "about": "These values are gathered from the members' own records, and the series may have further members that aren't given here. A pair of members is compared in the methods that have both. The methods disagree on it if two put it in opposite orders, each by more than any stated margin, and it's otherwise too close to tell if one is within that margin. Signs are counted likewise. A percentage is null where the mean size is within the margin. Agreement between methods doesn't show that they're right.", "quantities": [{"quantity": "the harmonic wavenumber of the highest local vibrational mode of the defect's light atoms and their neighbours, in cm⁻¹", "methods_and_checks": ["Plane-wave PAW DFT in VASP, by finite displacements, in cells of 64 to 224 sites. Each method relaxes the defect itself, on one fixed lattice. A mode counts as local only outside the host's phonon bands, so a defect with none may still vibrate faster than one whose mode lies in a gap between them. Another method's value is for the mode that is highest in r²SCAN, though it may not be that method's own highest. It's r²SCAN's value times their ratio, which may be from a smaller cell or fewer k-points. A small v is a vacancy. For modes of heavier atoms, r²SCAN passed a check against 45 measured lines in semiconductors, with none in an oxide. It found no mode for one. Its harmonic values of the rest were 2.0% off on average and 9% at worst, and its changes between defects in one host were 8% off, with the right sign in 269 of the 270 that were over 3%. HSE06 was about 2% off, and PBEsol and RPBE 3 to 4% too low."], "members": [{"member": "-1", "note": "In r²SCAN it lies 72% above the host's phonon bands. The light atom with the largest share is O (78%), which is nearest to Si at 1.68 Å and Si at 1.68 Å.", "r²SCAN": 893.0, "HSE06": 906.0, "PBEsol": 865.0, "RPBE": 843.0}, {"member": "0", "note": "In r²SCAN it lies 64% above the host's phonon bands. The light atom with the largest share is O (78%), which is nearest to Si at 1.69 Å and Si at 1.69 Å.", "r²SCAN": 850.0, "HSE06": 853.0, "PBEsol": 812.0, "RPBE": 789.0}, {"member": "+1", "note": "In r²SCAN it lies 54% above the host's phonon bands. The light atom with the largest share is O (77%), which is nearest to Si at 1.71 Å and Si at 1.71 Å.", "r²SCAN": 798.0, "HSE06": 802.0, "PBEsol": 766.0, "RPBE": 732.0}], "agreement": {"margin": 10.0, "all methods": {"on_each_member's_sign": {"agree": 3, "disagree": 0}, "on_each_pair's_order": {"agree": 3, "disagree": 0}}, "HSE06 against r²SCAN": {"on_each_member's_sign": {"agree": 3, "disagree": 0}, "on_each_pair's_order": {"agree": 3, "disagree": 0}, "mean_difference": 6.67, "mean_absolute_difference_as_percent_of_the_mean_size": 0.8, "mean_absolute_difference_in_changes_between_members_as_percent_of_their_mean_size": 10.5}, "PBEsol against r²SCAN": {"on_each_member's_sign": {"agree": 3, "disagree": 0}, "on_each_pair's_order": {"agree": 3, "disagree": 0}, "mean_difference": -32.7, "mean_absolute_difference_as_percent_of_the_mean_size": 3.9, "mean_absolute_difference_in_changes_between_members_as_percent_of_their_mean_size": 10.5}, "RPBE against r²SCAN": {"on_each_member's_sign": {"agree": 3, "disagree": 0}, "on_each_pair's_order": {"agree": 3, "disagree": 0}, "mean_difference": -59.0, "mean_absolute_difference_as_percent_of_the_mean_size": 7.0, "mean_absolute_difference_in_changes_between_members_as_percent_of_their_mean_size": 16.8}}}]}